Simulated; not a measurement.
{"material": "P-3m1 PdTe₂(0001) on R-3m CuInO₂(11-20)", "family": "metals on semiconductors and insulators", "design": {"substrate": "CuInO2", "film": "PdTe2", "fit": 1}, "method": "One abrupt interface between two stoichiometric slabs in vacuum, at 0 K, with the film strained to the substrate. Indices are on the axes of each space group's standard setting. Each crystal was relaxed beforehand in r²SCAN+rVV10 in VASP. The learned potential PET-MAD ranked its faces and endings, and with D3 chose the arrangement, and but for magnetic metals and some other magnets set the film's thinning and inner displacements and each slab's far face, which DFT holds as they are. r²SCAN+rVV10 in our DFT code (PAW, 480 eV, dipole correction) relaxed up to 6 Å on each side of the interface, and the same atoms of each slab alone, for up to three pairs of endings. The values are those of the pair with the highest work of separation less the cost of its two cuts, which is the potential's less what the bare slabs gain in DFT. Band edges are those of the unstrained bulk crystals in HSE06, plus any spin–orbit shift from r²SCAN in VASP, lined up by the atoms' potentials in each slab's middle, and followed to the interface along any field there.", "check_against_measurements": {"summary": "The barriers were compared with published measurements on 249 pairs, whatever face was measured and with a pair's two barriers related by its measured gap, and were 0.45 eV off for electrons and 0.53 for holes (root mean square), with the largest misses on wide gaps. Their differences between two substrates under one metal beat predicting none, though for electrons only narrowly without the gaps of over 5 eV, but those between two metals on one substrate didn't: they were 0.44 eV off against 0.38, though 70% of those measured at 0.2 eV or more had the right sign. The works were compared with those of 62 pairs, mostly from liquid drops on ceramics or glass and then raised by 28% (the median by which the solid metals' calculated surface energies exceed their liquids' measured surface tensions), and were 0.76 J/m² too high on average, most of all on nitrides, SiC and diamond, and their differences were worse than predicting none (1.04 against 0.54 J/m²). The dipole is unchecked. Where two metals' barriers were calculated to differ by 0.65 eV or more, the measured difference was typically a third of that, so a ranking of metals is the calculation's, and may not hold in real contacts. The 25 electron barriers that were calculated at 0.6 eV or less, with 1.5 eV or more for holes, were 0.5 eV too low on average. About a fifth of the library was added after this comparison: most of its magnets, ordered alloys and semimetals, every crystal of over 24 atoms, and those with Pr, Nd or a noble gas. Eleven electron barriers with those metals, seven of them Cr's, were then 0.77 eV off, or 0.43 without Cr on BN, which was 2.2 eV too low. Three more were stopped unfinished.", "properties": {"electron barrier": {"bar": "missed, with an error in a change of substrate of 0.63 eV, against a bar of 0.40 and 1.31 for predicting no change", "least_change_taken_as_resolved": "0.65 eV"}, "hole barrier": {"bar": "missed, with an error in a change of substrate of 0.80 eV, against a bar of 0.40 and 1.71 for predicting no change", "least_change_taken_as_resolved": "0.8 eV"}}, "failed": {"a barrier's change between two metals on one substrate": "an error of 0.44 eV, against a bar of 0.40 and 0.38 for predicting no change", "work of separation": "an error in a change of 1.04 J/m², against a bar of 0.45 and 0.54 for predicting no change"}}, "known_limit": "Against measurements of liquid metals on crystals with a gap, this method's works of separation did worse than predicting no change. They are those of ideal, clean faces, and can be many times the measured ones, above all on diamond, SiC and nitrides. Our DFT code often warns that a k-mesh, which is shifted off Γ, lacks the crystal's symmetry. For 107 bulk crystals with that warning, the HSE06 gaps were within 0.1 eV of VASP's. Its effect on the slabs is untested.", "warnings": ["Nothing tests how far the two crystals would react in time, or whether this interface could be grown. Other faces, endings or oxygen contents can give very different values."], "substrate": {"formula": "CuInO2", "space_group": "R-3m", "lattice_lengths_A": [3.299, 3.299, 17.358], "face": "(11-20)", "cells_in_the_ending": 1, "outer_planes_before_relaxing": "CuInO₂, CuInO₂ at 1.6 Å", "on_the_relaxed_bare_face": "each element's outermost atom lies at a depth of 0.0 Å for O, 0.1 Å for In and 0.1 Å for Cu", "hse06_gap_eV": 1.69, "r2scan_rvv10_gap_without_spin_orbit_coupling_eV": 0.66, "spin_orbit_coupling_included": true, "bare_ionisation_energy_eV": 5.28, "bare_electron_affinity_eV": 3.59}, "film": {"formula": "PdTe2", "space_group": "P-3m1", "lattice_lengths_A": [4.056, 4.056, 5.169], "face": "(0001)", "cells_in_the_ending": 1, "outer_planes_before_relaxing": "Te, Pd at 1.4 Å, Te at 2.7 Å", "on_the_relaxed_bare_face": "each element's outermost atom lies at a depth of 0.0 Å for Te and 1.4 Å for Pd", "note": "The lattice lengths are the unstrained crystal's, and the bare levels the strained film's.", "bare_work_function_eV": 4.87}, "fit": "7 cells of PdTe₂(0001) on 3 of CuInO₂(11-20), with [1-100] along [2-201], in 99.2 Å² and 231 atoms; the film is strained by +3.4% and −3.8% in the plane and +0.8% along its normal", "values": {"electron_barrier_eV": 0.79, "hole_barrier_eV": 0.89, "work_of_separation_J_per_m2": 0.81, "shortest_distance_across_A": 2.68, "interface_dipole_eV": 0.49}, "standard_errors": {}, "definitions": {"electron_barrier_eV": "The substrate's conduction edge less the Fermi level.", "hole_barrier_eV": "The Fermi level less the substrate's valence edge.", "work_of_separation_J_per_m2": "The energy to part the interface into two relaxed slabs, with the film still strained.", "shortest_distance_across_A": "The shortest distance between an atom of the substrate and one of the film.", "interface_dipole_eV": "How far joining raises the film's levels against the substrate's, from where a common vacuum level puts them."}, "search": ["the learned potential PET-MAD, with D3's dispersion, relaxed 32 placings, and has a work of separation of 0.76 J/m² for this one", "CuInO₂ ends, before relaxing and in one cell of its face, in CuInO₂, CuInO₂ at 1.6 Å", "PdTe₂ ends, before relaxing and in one cell of its face, in Te, Pd at 1.4 Å, Te at 2.7 Å"], "other_endings": [], "bonding": "shortest distance across 2.68 Å (Te–Cu, the film's atom first); contacts within 1.17 times their covalent radii and 0.7 Å of both atoms' shortest: Te–Cu 3.0 per nm² at 2.68–2.85 Å, Te–In 4.0 per nm² at 2.82–3.13 Å", "structure": {"cell_A": [[-3.81, 5.786, 0.0], [-13.334, -5.786, 0.0], [0.0, 0.0, 50.4]], "symbols": "Cu In O O Cu In O O Cu In O O Cu In O O Cu In O O Cu In O O Cu In O O Cu In O O Cu In O O Cu In O O Cu In O O Cu In O O Cu In O O Cu In O O Cu In O O Cu In O O Cu In O O Cu In O O Cu In O O Cu In O O Cu In O O Cu In O O Cu In O O Cu In O O Cu In O O Cu In O O Cu In O O Cu In O O Cu In O O Cu In O O Cu In O O Cu In O O Cu In O O Cu In O O Cu In O O Cu In O O Cu In O O Cu In O O Cu In O O Cu In O O Cu In O O Cu In O O Te Pd Te Te Pd Te Te Pd Te Te Pd Te Te Pd Te Te Pd Te Te Pd Te Te Pd Te Te Pd Te Te Pd Te Te Pd Te Te Pd Te Te Pd Te Te Pd Te Te Pd Te Te Pd Te Te Pd Te Te Pd Te Te Pd Te Te Pd Te Te Pd Te", "substrate_atoms": 168, "positions_from_the_learned_potential_A": [[-8.57, -0.01, 6.83], [-4.76, 2.88, 6.8], [-6.49, 3.95, 6.7], [-8.75, 1.81, 6.71], [-5.72, -0.01, 8.44], [-7.62, 2.89, 8.23], [-5.68, -1.82, 8.37], [-5.75, 1.8, 8.37], [-8.57, -0.0, 9.94], [-4.76, 2.89, 9.98], [-6.67, 3.95, 9.95], [-8.57, 1.83, 9.95], [-5.71, 0.0, 11.6], [-7.62, 2.89, 11.6], [-5.71, -1.83, 11.6], [-5.71, 1.83, 11.6], [-8.57, 0.0, 13.25], [-4.76, 2.89, 13.25], [-6.67, 3.95, 13.25], [-8.57, 1.83, 13.25], [-5.71, 0.0, 14.9], [-7.62, 2.89, 14.9], [-5.71, -1.83, 14.9], [-5.71, 1.83, 14.9], [-8.57, 0.0, 16.55], [-4.76, 2.89, 16.55], [-6.67, 3.95, 16.55], [-8.57, 1.83, 16.55], [-5.71, 0.0, 18.19], [-7.62, 2.89, 18.19], [-5.71, -1.83, 18.19], [-5.71, 1.83, 18.19], [-8.57, 0.0, 19.84], [-4.76, 2.89, 19.84], [-6.67, 3.95, 19.84], [-8.57, 1.83, 19.84], [-5.71, 0.0, 21.49], [-7.62, 2.89, 21.49], [-5.71, -1.83, 21.49], [-5.71, 1.83, 21.49], [-8.57, 0.0, 23.14], [-4.76, 2.89, 23.14], [-6.67, 3.95, 23.14], [-8.57, 1.83, 23.14], [-5.71, 0.0, 24.81], [-7.62, 2.89, 24.8], [-5.72, -1.83, 24.77], [-5.71, 1.83, 24.77], [-8.51, -0.0, 26.33], [-4.79, 2.94, 26.48], [-6.68, 4.0, 26.41], [-8.56, 1.8, 26.42], [-11.48, -0.05, 28.02], [-7.61, 2.91, 28.1], [-5.58, -1.81, 27.95], [-5.86, 1.81, 27.91], [-2.86, -0.01, 6.83], [-12.38, -2.91, 6.8], [-14.11, -1.83, 6.7], [-3.03, 1.81, 6.71], [-3.81, 5.78, 8.44], [-1.9, 2.89, 8.23], [-3.77, 3.97, 8.37], [-13.37, -3.98, 8.37], [-2.85, -0.0, 9.94], [-12.38, -2.89, 9.98], [-14.29, -1.83, 9.95], [-2.85, 1.83, 9.95], [-0.0, 0.0, 11.6], [-1.9, 2.89, 11.6], [-3.81, 3.95, 11.6], [-13.33, -3.95, 11.6], [-2.86, 0.0, 13.25], [-12.38, -2.89, 13.25], [-14.29, -1.83, 13.25], [-2.86, 1.83, 13.25], [-0.0, 0.0, 14.9], [-1.9, 2.89, 14.9], [-3.81, 3.95, 14.9], [-13.33, -3.95, 14.9], [-2.86, 0.0, 16.55], [-12.38, -2.89, 16.55], [-14.29, -1.83, 16.55], [-2.86, 1.83, 16.55], [-0.0, 0.0, 18.19], [-1.9, 2.89, 18.19], [-3.81, 3.95, 18.19], [-13.33, -3.95, 18.19], [-2.86, 0.0, 19.84], [-12.38, -2.89, 19.84], [-14.29, -1.83, 19.84], [-2.86, 1.83, 19.84], [-0.0, 0.0, 21.49], [-1.9, 2.89, 21.49], [-3.81, 3.95, 21.49], [-13.33, -3.95, 21.49], [-2.86, 0.0, 23.14], [-12.38, -2.89, 23.14], [-14.29, -1.83, 23.14], [-2.86, 1.83, 23.14], [-13.33, -5.78, 24.75], [-1.91, 2.89, 24.78], [-3.81, 3.97, 24.76], [-13.34, -3.95, 24.76], [-2.91, 0.02, 26.33], [-12.38, -2.89, 26.47], [-14.28, -1.8, 26.37], [-2.91, 1.83, 26.38], [-5.72, -0.0, 27.95], [-1.94, 2.92, 27.98], [-3.69, 4.05, 27.93], [-13.49, -3.92, 27.95], [-14.29, -0.01, 6.83], [-10.48, 2.88, 6.8], [-8.39, -1.83, 6.7], [-10.65, -3.98, 6.71], [-11.43, -0.01, 8.44], [-9.52, -2.9, 8.23], [-11.39, -1.82, 8.37], [-11.47, 1.8, 8.37], [-14.28, -0.0, 9.94], [-10.48, 2.89, 9.98], [-8.57, -1.83, 9.95], [-10.47, -3.96, 9.95], [-11.43, 0.0, 11.6], [-9.52, -2.89, 11.6], [-11.43, -1.83, 11.6], [-11.43, 1.83, 11.6], [-14.29, 0.0, 13.25], [-6.67, -2.89, 13.25], [-8.57, -1.83, 13.25], [-10.48, -3.95, 13.25], [-11.43, 0.0, 14.9], [-9.52, -2.89, 14.9], [-11.43, -1.83, 14.9], [-11.43, 1.83, 14.9], [-14.29, 0.0, 16.55], [-6.67, -2.89, 16.55], [-8.57, -1.83, 16.55], [-10.48, -3.95, 16.55], [-11.43, 0.0, 18.19], [-9.52, -2.89, 18.19], [-11.43, -1.83, 18.19], [-11.43, 1.83, 18.19], [-14.29, 0.0, 19.84], [-6.67, -2.89, 19.84], [-8.57, -1.83, 19.84], [-10.48, -3.95, 19.84], [-11.43, 0.0, 21.49], [-9.52, -2.89, 21.49], [-11.43, -1.83, 21.49], [-11.43, 1.83, 21.49], [-14.29, 0.0, 23.14], [-6.67, -2.89, 23.14], [-8.57, -1.83, 23.14], [-10.48, -3.95, 23.14], [-11.43, -0.0, 24.75], [-9.51, -2.89, 24.78], [-11.43, -1.83, 24.76], [-11.42, 1.82, 24.76], [-14.29, 0.0, 26.29], [-10.46, 2.85, 26.49], [-8.52, -1.82, 26.38], [-10.5, -3.98, 26.37], [-13.3, -5.72, 28.01], [-9.5, -2.9, 27.98], [-11.29, -1.85, 27.94], [-11.58, 1.75, 27.92], [-4.05, 4.08, 43.7], [-15.08, -1.38, 42.32], [-12.51, -5.18, 40.96], [-3.93, 4.26, 38.51], [-14.97, -1.21, 37.13], [-12.4, -5.01, 35.76], [-3.86, 4.44, 33.36], [-14.85, -1.0, 31.98], [-12.26, -4.89, 30.53], [-3.78, -0.06, 43.7], [-1.48, 0.28, 42.32], [-2.71, 2.26, 40.96], [-3.66, 0.12, 38.51], [-1.36, 0.45, 37.13], [-2.6, 2.43, 35.76], [-3.56, 0.31, 33.3], [-1.23, 0.61, 31.93], [-2.47, 2.6, 30.73], [-7.05, -2.54, 43.7], [-8.55, 3.58, 42.32], [-5.98, -0.22, 40.96], [-6.92, -2.36, 38.51], [-8.43, 3.75, 37.13], [-5.86, -0.05, 35.76], [-6.8, -2.17, 33.38], [-4.52, -1.86, 31.97], [-5.74, 0.11, 30.61], [-7.32, 1.6, 43.7], [-5.01, 1.93, 42.32], [-6.25, 3.91, 40.96], [-7.19, 1.78, 38.51], [-4.9, 2.1, 37.13], [-6.14, 4.08, 35.76], [-7.09, 1.96, 33.34], [-4.85, 2.29, 31.92], [-6.11, 4.23, 30.48], [-14.12, 0.77, 43.7], [-11.82, 1.1, 42.32], [-9.24, -2.7, 40.96], [-14.0, 0.95, 38.51], [-11.7, 1.27, 37.13], [-9.13, -2.53, 35.76], [-13.93, 1.13, 33.29], [-11.59, 1.44, 31.95], [-9.03, -2.34, 30.71], [-10.58, -0.88, 43.7], [-8.28, -0.55, 42.32], [-9.52, 1.43, 40.96], [-10.46, -0.7, 38.51], [-8.16, -0.38, 37.13], [-9.4, 1.6, 35.76], [-10.38, -0.49, 33.37], [-8.04, -0.16, 31.98], [-9.21, 1.79, 30.55], [-13.85, -3.36, 43.7], [-11.54, -3.03, 42.32], [-12.78, -1.05, 40.96], [-13.72, -3.18, 38.51], [-11.43, -2.86, 37.13], [-12.67, -0.88, 35.76], [-13.6, -3.0, 33.35], [-11.36, -2.67, 31.94], [-12.54, -0.64, 30.54]], "relaxed_positions_A": [[-8.57, -0.01, 6.83], [-4.76, 2.88, 6.8], [-6.49, 3.95, 6.7], [-8.75, 1.81, 6.71], [-5.72, -0.01, 8.44], [-7.62, 2.89, 8.23], [-5.68, -1.82, 8.37], [-5.75, 1.8, 8.37], [-8.57, -0.0, 9.94], [-4.76, 2.89, 9.98], [-6.67, 3.95, 9.95], [-8.57, 1.83, 9.95], [-5.71, 0.0, 11.6], [-7.62, 2.89, 11.6], [-5.71, -1.83, 11.6], [-5.71, 1.83, 11.6], [-8.57, 0.0, 13.25], [-4.76, 2.89, 13.25], [-6.67, 3.95, 13.25], [-8.57, 1.83, 13.25], [-5.71, 0.0, 14.9], [-7.62, 2.89, 14.9], [-5.71, -1.83, 14.9], [-5.71, 1.83, 14.9], [-8.57, 0.0, 16.55], [-4.76, 2.89, 16.55], [-6.67, 3.95, 16.55], [-8.57, 1.83, 16.55], [-5.71, 0.0, 18.19], [-7.62, 2.89, 18.19], [-5.71, -1.83, 18.19], [-5.71, 1.83, 18.19], [-8.57, 0.0, 19.84], [-4.76, 2.89, 19.84], [-6.67, 3.95, 19.84], [-8.57, 1.83, 19.84], [-5.71, 0.0, 21.49], [-7.62, 2.89, 21.49], [-5.71, -1.83, 21.49], [-5.71, 1.83, 21.49], [-8.57, 0.0, 23.14], [-4.76, 2.89, 23.14], [-6.67, 3.95, 23.14], [-8.57, 1.83, 23.14], [-5.71, 0.0, 24.82], [-7.62, 2.89, 24.79], [-5.72, -1.83, 24.79], [-5.71, 1.84, 24.79], [-8.53, -0.01, 26.35], [-4.78, 2.94, 26.48], [-6.68, 3.99, 26.42], [-8.56, 1.8, 26.42], [-11.45, -0.05, 27.97], [-7.62, 2.9, 28.08], [-5.6, -1.8, 27.96], [-5.85, 1.8, 27.92], [-2.86, -0.01, 6.83], [-12.38, -2.91, 6.8], [-14.11, -1.83, 6.7], [-3.03, 1.81, 6.71], [-3.81, 5.78, 8.44], [-1.9, 2.89, 8.23], [-3.77, 3.97, 8.37], [-13.37, -3.98, 8.37], [-2.85, -0.0, 9.94], [-12.38, -2.89, 9.98], [-14.29, -1.83, 9.95], [-2.85, 1.83, 9.95], [0.0, 0.0, 11.6], [-1.9, 2.89, 11.6], [-3.81, 3.95, 11.6], [-13.33, -3.95, 11.6], [-2.86, 0.0, 13.25], [-12.38, -2.89, 13.25], [-14.29, -1.83, 13.25], [-2.86, 1.83, 13.25], [0.0, 0.0, 14.9], [-1.9, 2.89, 14.9], [-3.81, 3.95, 14.9], [-13.33, -3.95, 14.9], [-2.86, 0.0, 16.55], [-12.38, -2.89, 16.55], [-14.29, -1.83, 16.55], [-2.86, 1.83, 16.55], [0.0, 0.0, 18.19], [-1.9, 2.89, 18.19], [-3.81, 3.95, 18.19], [-13.33, -3.95, 18.19], [-2.86, 0.0, 19.84], [-12.38, -2.89, 19.84], [-14.29, -1.83, 19.84], [-2.86, 1.83, 19.84], [0.0, 0.0, 21.49], [-1.9, 2.89, 21.49], [-3.81, 3.95, 21.49], [-13.33, -3.95, 21.49], [-2.86, 0.0, 23.14], [-12.38, -2.89, 23.14], [-14.29, -1.83, 23.14], [-2.86, 1.83, 23.14], [-13.33, -5.78, 24.77], [-1.91, 2.9, 24.77], [-3.82, 3.97, 24.77], [-13.34, -3.95, 24.78], [-2.91, 0.01, 26.35], [-12.38, -2.89, 26.47], [-14.28, -1.81, 26.39], [-2.9, 1.83, 26.39], [-5.71, -0.0, 27.91], [-1.94, 2.91, 27.97], [-3.7, 4.05, 27.96], [-13.47, -3.93, 27.97], [-14.29, -0.01, 6.83], [-10.48, 2.88, 6.8], [-8.39, -1.83, 6.7], [-10.65, -3.98, 6.71], [-11.43, -0.01, 8.44], [-9.52, -2.9, 8.23], [-11.39, -1.82, 8.37], [-11.47, 1.8, 8.37], [-14.28, -0.0, 9.94], [-10.48, 2.89, 9.98], [-8.57, -1.83, 9.95], [-10.47, -3.96, 9.95], [-11.43, 0.0, 11.6], [-9.52, -2.89, 11.6], [-11.43, -1.83, 11.6], [-11.43, 1.83, 11.6], [-14.29, 0.0, 13.25], [-6.67, -2.89, 13.25], [-8.57, -1.83, 13.25], [-10.48, -3.95, 13.25], [-11.43, 0.0, 14.9], [-9.52, -2.89, 14.9], [-11.43, -1.83, 14.9], [-11.43, 1.83, 14.9], [-14.29, 0.0, 16.55], [-6.67, -2.89, 16.55], [-8.57, -1.83, 16.55], [-10.48, -3.95, 16.55], [-11.43, 0.0, 18.19], [-9.52, -2.89, 18.19], [-11.43, -1.83, 18.19], [-11.43, 1.83, 18.19], [-14.29, 0.0, 19.84], [-6.67, -2.89, 19.84], [-8.57, -1.83, 19.84], [-10.48, -3.95, 19.84], [-11.43, 0.0, 21.49], [-9.52, -2.89, 21.49], [-11.43, -1.83, 21.49], [-11.43, 1.83, 21.49], [-14.29, 0.0, 23.14], [-6.67, -2.89, 23.14], [-8.57, -1.83, 23.14], [-10.48, -3.95, 23.14], [-11.43, -0.0, 24.77], [-9.52, -2.89, 24.77], [-11.43, -1.83, 24.77], [-11.43, 1.82, 24.77], [-14.29, -0.0, 26.32], [-10.46, 2.86, 26.48], [-8.53, -1.82, 26.39], [-10.49, -3.98, 26.38], [-13.31, -5.73, 27.99], [-9.5, -2.92, 27.97], [-11.29, -1.84, 27.94], [-11.55, 1.75, 27.93], [-4.04, 4.09, 43.71], [-15.07, -1.36, 42.33], [-12.5, -5.17, 40.97], [-3.92, 4.27, 38.52], [-14.95, -1.19, 37.14], [-12.38, -5.0, 35.76], [-3.87, 4.44, 33.38], [-14.86, -1.02, 31.98], [-12.27, -4.9, 30.51], [-3.77, -0.04, 43.71], [-1.47, 0.29, 42.33], [-2.7, 2.27, 40.97], [-3.64, 0.14, 38.52], [-1.35, 0.46, 37.14], [-2.59, 2.44, 35.76], [-3.55, 0.29, 33.3], [-1.22, 0.59, 31.94], [-2.48, 2.58, 30.72], [-7.04, -2.52, 43.71], [-8.54, 3.6, 42.33], [-5.97, -0.21, 40.97], [-6.91, -2.34, 38.52], [-8.42, 3.77, 37.14], [-5.85, -0.04, 35.76], [-6.8, -2.17, 33.35], [-4.51, -1.87, 31.97], [-5.73, 0.11, 30.59], [-7.31, 1.61, 43.71], [-5.0, 1.94, 42.33], [-6.24, 3.93, 40.97], [-7.18, 1.79, 38.52], [-4.89, 2.12, 37.14], [-6.13, 4.09, 35.76], [-7.09, 1.95, 33.35], [-4.84, 2.27, 31.95], [-6.1, 4.2, 30.48], [-14.11, 0.79, 43.71], [-11.81, 1.12, 42.33], [-9.23, -2.69, 40.97], [-13.98, 0.96, 38.52], [-11.69, 1.29, 37.14], [-9.12, -2.52, 35.76], [-13.94, 1.12, 33.28], [-11.59, 1.44, 31.94], [-9.04, -2.35, 30.7], [-10.57, -0.87, 43.71], [-8.27, -0.53, 42.33], [-9.5, 1.45, 40.97], [-10.45, -0.69, 38.52], [-8.15, -0.36, 37.14], [-9.39, 1.61, 35.76], [-10.36, -0.46, 33.36], [-8.03, -0.16, 31.97], [-9.21, 1.78, 30.52], [-13.84, -3.35, 43.71], [-11.53, -3.01, 42.33], [-12.77, -1.03, 40.97], [-13.71, -3.17, 38.52], [-11.42, -2.84, 37.14], [-12.66, -0.87, 35.76], [-13.59, -2.99, 33.33], [-11.36, -2.66, 31.94], [-12.57, -0.65, 30.51]], "largest_force_eV_per_A": 0.013}, "run_times": ["structure search with the learned potential PET-MAD and D3 (231 atoms): 261 s on 16 vCPUs (AMD EPYC).", "r²SCAN+rVV10 potentials and edges of a bulk crystal in our DFT code (4 atoms): 5 s on 16 vCPUs (AMD EPYC).", "HSE06 band edges of a bulk crystal in our DFT code (4 atoms): 9 s on 16 vCPUs (AMD EPYC).", "r²SCAN+rVV10 relaxation of a slab in our DFT code, 3 runs (63 to 231 atoms): 63 to 3,118 s each on 16 vCPUs (Intel Xeon).", "r²SCAN+rVV10 single point of a slab in our DFT code (231 atoms): 476 s on 60 vCPUs (Intel Xeon).", "r²SCAN+rVV10 single point of a slab in our DFT code, 2 runs (63 to 168 atoms): 131 to 360 s each on 16 vCPUs (Intel Xeon)."]}